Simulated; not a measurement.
{"film": "amorphous In–Ga–Zn oxide (In:Ga:Zn = 2:1:1)", "defect": "one added O", "series": "Added O atoms in amorphous In–Ga–Zn oxide (In:Ga:Zn = 2:1:1), from site to site", "method": "Plane-wave PAW DFT in our DFT code, at the one k-point (¼, ¼, ¼) and at the film's own fixed lattice. r²SCAN found the structures, with the middle of a smooth cutoff at 330 eV in the searches and then at 540 eV. HSE06, DD-PBE0 and HISS are single points at those structures, at 510 eV. DD-PBE0 has 1/ε∞ = 0.267 of exact exchange, by the film's calculated ε∞, and HISS is a double range-separated hybrid. An even number of electrons was relaxed without spin, and then tested for a lower magnetic state in r²SCAN, but in the hybrids only at a peroxide's saddles with a narrow gap. \"HSE06, relaxed\" is no single point, but has each structure converged again in HSE06. At each charge DFT relaxed starting structures about the site. Where a first round of those gave a form of the wanted sort, with an even number of electrons, a learned potential proposed more. The lowest form of that sort was taken, which needn't be the lowest in the cell. Where hops were searched, it then settled, step by step, into any lower minimum that it reaches with its charge kept, either over less than 0.2 eV or, if that minimum is no hop away, by a way no higher than its lowest hop. The film wasn't annealed about it. At −2 the added O is an oxide ion like the rest, and is taken to be the one that is left over when all O are matched to the perfect film's sites by the least movement. At 0 two O are bonded, as a peroxide. The first starts lay within about 3.5 Å of the chosen O, and were followed wherever they relaxed to. The charge −1, which has one hole within 4.2 Å of the added O, was searched from their forms. A single hole counts as trapped if two atoms have at least 0.45 of its spin in r²SCAN, by Hirshfeld's moments. r²SCAN tends to spread a hole, and to distort the film too little about it. It may find none where a hybrid would, and the hybrids' single points may bind one too weakly. That, or a missed form, would make the correlation energy U too low. So a hole was also relaxed in HSE06 directly, with the metals pushed back from one O near the defect, and the spin set there. It began from r²SCAN's lowest minimum, or from the form with no hole, and r²SCAN's starts may include its result. In \"HSE06, relaxed\", levels and comparisons between sites take the lower of the two forms, unless that hole went over 4.2 Å away. Where it's over 0.1 eV the lower, those comparisons leave out the other methods' values that involve this charge, as a film's means always do. They leave out those values in every method where HSE06's hole didn't stay at the defect, and r²SCAN's lies over 0.2 eV above one that spread or went elsewhere. A hop moves the defect by over 1.5 Å, or changes which anions are bonded to each other. It keeps its charge all the way, and in r²SCAN has a barrier back of at least 0.15 eV. Ways on which the charge leaves for a band weren't aimed at, and don't count. An oxide ion often moves by pushing on the next, so any O within 3 Å of it may make that move. But where the spare's own place moves no more than 1.5 Å, it's called a rearrangement, and isn't ranked among the ion's hops. A peroxide's paths were searched without spin, so a lower one on which its two holes part would be missed. A hop's barrier is r²SCAN's highest saddle over the start, with no zero-point energy or correction for images. Where it has several, those within 0.1 eV of that one were tested too, and some lower ones, as where its prefactor is large. So was every saddle at which a peroxide's bond is over 1.6 Å long, or shared with a third O, as the hybrids raise those. Its rate adds the waiting time over any of them that lengthens the wait by a quarter or more in some method. An untested one may still be the slowest. A rate is along that one way, and counts no time in any minimum but the start. A hop's end may fall further. A single hop may be undone, so these aren't the activation energies of diffusion. Climbing-image nudged elastic bands (NEBs) ran towards the likeliest neighbouring minima. A saddle was sought at each hump, and any that converged was relaxed down both sides, until saddles, or NEBs with no hump, joined the two ends, or a few rounds had run. The lowest hops found are given, with each sort of end in turn. Rates are from harmonic transition-state theory with quantum modes and no thermal expansion, times Skodje and Truhlar's tunnelling factor for a parabolic barrier. A prefactor is one saddle's rate divided by exp(−barrier/kT), so it includes the zero-point energy, which the barrier leaves out. Every method's rate has r²SCAN's prefactor, in which any other mode within 15 cm⁻¹ of zero counts as 15. The modes are the whole cell's, at the lower cutoff. Structures and charges are r²SCAN's. A way that was still unjoined after a few rounds of NEBs was dropped, unless those put it under every joined hop, in which case more were run. In, Ga and Zn count as bonded to O, F or N within 2.65, 2.35 and 2.5 Å, and to Cl within 0.35 more. Two anions are bonded within 2.1 Å, or 2.3 with Cl. A metal's count of O leaves out an added O₂. Its bond to O is broken or made if it passes that length by 0.15 Å on both sides.", "film's_making": "The film is modelled by 8 cubic, periodic and stoichiometric cells of 171 atoms, with no surface and no hydrogen of their own. A learned potential cooled each from a melt, at 10 K/ps from 1,900 to 700 K, at no pressure. r²SCAN relaxed the cells to zero pressure, though a cube keeps a shear stress of about 1 GPa, and aged them: it put a vacancy (neutral, and +2) or a proton at each O, or a hydride beside each metal atom, relaxed, undid that and relaxed again, and kept any form that was over 0.04 eV lower with no O–O or metal–metal bond. A wider search can still find lower ones. A sputtered or ALD film isn't made so, and its structure may differ.", "known_errors": "At 14 sites of seven such defects in two compositions, r²SCAN's search was repeated with about twice the starts and paths. Two, of F and Cl in an O's place, found lower starts and hadn't ended. Of the others' 14 lowest barriers, eight stayed within 0.05 eV, and six fell, by 3 to 23%, so a lower hop is often missed. Converged again in cells four times as large, in r²SCAN at the lower cutoff, 13 barriers moved by 0.06 eV (root mean square; 4% of their mean), and one of them by about 20%. Another, which moves 26 atoms, didn't converge there. At the same structures, 94 r²SCAN barriers, none of them O₂'s, differed in VASP by 0.05 eV (root mean square; 4% of their mean), and the oxide ion's by 9%. Against the RPA at the same structures, 131 barriers of F, Cl, N₂ and the oxide ion differed by 8% in r²SCAN, 4% in HSE06, 5% in DD-PBE0 and 14% in HISS (root mean squares, over their mean of 1.3 eV). But 31 of a peroxide were on average 5% under the RPA's in r²SCAN, and 28% over it in HSE06, 33% in DD-PBE0 and 55% in HISS. These defects' prefactors weren't tested, and nor was the harmonic approximation.", "lab_check": "We know of no measured barrier or rate that is surely this defect's, so these values are unchecked.", "cell": {"atoms": "In36 Ga18 Zn18 O99", "side_Å": 13.07, "film's_density_g/cm³": 6.1}, "site": "cell 1, site 74, an O that was chosen at random, apart from its cell's others", "charges": [{"charge": "−2", "start": {"it_is": "an oxide ion", "its_anions": [{"atom": "O", "its_metals_(and_how_many_O_each_has)": "Zn at 1.93 Å (4 O), Ga at 2.02 Å (5 O), In at 2.29 Å (5 O), In at 2.41 Å (6 O)", "Bader_charge_e": -1.29}]}, "other_charges'_lowest_forms,_with_electrons_at_the_conduction_edge": {"0": {"away_Å": 6.0, "over_this_start,_with_that_move_but_no_barrier_eV": {"r²SCAN": 1.68, "HSE06": 1.99, "DD-PBE0": 2.75, "HISS": 2.95, "HSE06, relaxed": 2.02}}, "−1": {"away_Å": 2.8, "over_this_start,_with_that_move_but_no_barrier_eV": {"r²SCAN": 0.99, "HSE06": 1.31, "DD-PBE0": 1.69, "HISS": 1.8, "HSE06, relaxed": 1.33}}}, "search": "22 relaxations at neighbouring places, 17 NEBs and 19 saddles, some of which may be the same", "hops": [{"hop": "the spare oxide ion moves on", "the_spare's_place_moves,_whichever_O_takes_it,_by_Å": 3.25, "saddles_on_the_way": 3, "film's_change": {"furthest_move": "O by 2.97 Å", "move_over_0.5_Å": "3 O and 1 Ga", "bonds_broken": "3 In–O and 1 Zn–O", "bonds_made": "3 In–O and 1 Zn–O"}, "saddle": {"its_unstable_mode_moves_most": "O", "moving_O's_metals": "Ga at 1.85 Å (5 O), In at 2.06 Å (6 O)", "atoms_within_3.5_Å_of_the_moving_O_xyz": "O 0.00 0.00 0.00; Ga -1.07 1.29 -0.79; In -1.11 -1.73 -0.11; O -2.54 0.39 0.04; O 0.78 2.38 -0.98; Zn 2.30 1.20 -0.88; In -1.72 1.05 2.06; O 2.73 -0.66 -0.87; O 0.75 1.99 2.09; O 0.50 -2.93 -0.86; O -1.38 2.77 0.53; Ga 0.44 3.12 0.69; In 1.70 -1.83 -2.16; O -1.57 1.48 -2.55; O -0.49 -2.96 1.73; O -2.06 -1.97 -2.02", "imaginary_wavenumber_cm⁻¹": 105}, "end": {"it_is": "an oxide ion", "its_anions": [{"atom": "O", "its_metals_(and_how_many_O_each_has)": "Ga at 1.85 Å (5 O), In at 2.06 Å (6 O), In at 2.33 Å (6 O)", "Bader_charge_e": -1.32}]}, "end_over_the_start_eV": {"r²SCAN": 0.55, "HSE06": 0.59, "DD-PBE0": 0.6, "HISS": 0.71, "HSE06, relaxed": 0.57}, "barrier_eV": {"r²SCAN": 0.83, "HSE06": 0.91, "DD-PBE0": 0.93, "HISS": 1.1, "HSE06, relaxed": 0.88}, "barrier's_range_across_methods": {"eV": 0.27, "percent_of_their_mean": 29}, "zero-point_change_eV": -0.04, "rates": {"100 °C": {"prefactor_THz": 72.0, "log10_of_the_rate_per_second": {"r²SCAN": 2.6, "HSE06": 1.5, "DD-PBE0": 1.2, "HISS": -1.1, "HSE06, relaxed": 2.0}, "range_in_decades": 3.7}, "250 °C": {"prefactor_THz": 63.0, "log10_of_the_rate_per_second": {"r²SCAN": 5.8, "HSE06": 5.0, "DD-PBE0": 4.8, "HISS": 3.2, "HSE06, relaxed": 5.3}, "range_in_decades": 2.6}, "400 °C": {"prefactor_THz": 60.0, "log10_of_the_rate_per_second": {"r²SCAN": 7.6, "HSE06": 7.0, "DD-PBE0": 6.8, "HISS": 5.5, "HSE06, relaxed": 7.2}, "range_in_decades": 2.0}}}, {"hop": "the spare oxide ion moves on", "the_spare's_place_moves,_whichever_O_takes_it,_by_Å": 8.49, "saddles_on_the_way": 5, "film's_change": {"furthest_move": "O by 1.90 Å", "move_over_0.5_Å": "11 O, 1 Ga and 1 Zn", "bonds_broken": "6 In–O, 3 Ga–O and 1 Zn–O", "bonds_made": "6 In–O, 4 Ga–O and 1 Zn–O"}, "saddle": {"its_unstable_mode_moves_most": "O", "moving_O's_metals": "In at 2.06 Å (6 O), In at 2.17 Å (5 O), In at 2.36 Å (6 O)", "atoms_within_3.5_Å_of_the_moving_O_xyz": "O 0.00 0.00 0.00; In 0.29 2.04 -0.11; In 0.28 -2.14 -0.17; In -1.84 -0.06 -1.47; Ga 2.45 -0.02 0.58; O 2.16 -1.41 -0.73; O -1.74 -2.00 -0.65; O -1.65 1.98 -0.99; O 1.79 1.47 1.57; O 0.99 -0.93 2.66; O -1.04 2.30 1.79; In 0.17 0.96 3.00; O 1.27 1.75 -2.46; O -3.36 -0.15 0.36; O -0.69 -0.11 -3.34", "imaginary_wavenumber_cm⁻¹": 84}, "end": {"it_is": "an oxide ion", "its_anions": [{"atom": "O", "its_metals_(and_how_many_O_each_has)": "Zn at 1.90 Å (4 O), Ga at 1.94 Å (5 O), In at 2.20 Å (6 O), In at 2.46 Å (7 O)", "Bader_charge_e": -1.31}]}, "end_over_the_start_eV": {"r²SCAN": 0.73, "HSE06": 0.79, "DD-PBE0": 0.81, "HISS": 0.99, "HSE06, relaxed": 0.78}, "barrier_eV": {"r²SCAN": 0.91, "HSE06": 1.06, "DD-PBE0": 1.09, "HISS": 1.33, "HSE06, relaxed": 1.06}, "barrier's_range_across_methods": {"eV": 0.42, "percent_of_their_mean": 38}, "zero-point_change_eV": -0.08, "other_saddles_that_slow_it": [{"over_r²SCAN's_highest_eV": {"r²SCAN": -0.01, "HSE06": 0.03, "DD-PBE0": 0.03, "HISS": 0.02}, "imaginary_wavenumber_cm⁻¹": 49, "zero-point_change_eV": -0.08, "prefactor_THz": {"100 °C": 700.0, "250 °C": 530.0, "400 °C": 470.0}}], "rates": {"100 °C": {"prefactor_THz": 340.0, "log10_of_the_rate_per_second": {"r²SCAN": 2.1, "HSE06": -0.2, "DD-PBE0": -0.5, "HISS": -3.7, "HSE06, relaxed": -0.2}, "range_in_decades": 5.7}, "250 °C": {"prefactor_THz": 250.0, "log10_of_the_rate_per_second": {"r²SCAN": 5.5, "HSE06": 3.9, "DD-PBE0": 3.6, "HISS": 1.4, "HSE06, relaxed": 3.9}, "range_in_decades": 4.1}, "400 °C": {"prefactor_THz": 220.0, "log10_of_the_rate_per_second": {"r²SCAN": 7.4, "HSE06": 6.1, "DD-PBE0": 5.9, "HISS": 4.2, "HSE06, relaxed": 6.1}, "range_in_decades": 3.2}}, "notes": ["Its rates count the other saddle given too, while the barrier and the prefactor beside them are those of r²SCAN's highest alone. A height over it is from single points at both saddles, as the search left them, with spin tested only at a narrow gap. Relaxed HSE06 takes HSE06's.", "Much of the cell rearranges on the way, so its barrier and prefactor may depend strongly on the cell's size."]}], "barriers_of_the_other_hops_that_were_found,_in_r²SCAN_at_the_lower_cutoff_eV": [1.11, 1.36, 1.44, 2.45]}, {"charge": "0", "start": {"it_is": "a peroxide ion", "bonds": ["O–O at 1.518 Å"], "its_anions": [{"atom": "O", "its_metals_(and_how_many_O_each_has)": "Ga at 1.87 Å (4 O), In at 2.22 Å (7 O)", "Bader_charge_e": -0.73}, {"atom": "O", "its_metals_(and_how_many_O_each_has)": "Zn at 2.12 Å (6 O), In at 2.13 Å (5 O), In at 2.50 Å (7 O)", "Bader_charge_e": -0.72}]}, "other_charges'_lowest_forms,_with_electrons_at_the_conduction_edge": {"−1": {"away_Å": 6.9, "over_this_start,_with_that_move_but_no_barrier_eV": {"r²SCAN": -0.69, "HSE06": -0.69, "DD-PBE0": -1.06, "HISS": -1.15, "HSE06, relaxed": -0.7}}, "−2": {"away_Å": 6.0, "over_this_start,_with_that_move_but_no_barrier_eV": {"r²SCAN": -1.68, "HSE06": -1.99, "DD-PBE0": -2.75, "HISS": -2.95, "HSE06, relaxed": -2.02}}}, "search": "36 relaxations at neighbouring places, 9 NEBs and 13 saddles, some of which may be the same", "hops": [{"hop": "the O–O bond passes to another pair of O", "saddles_on_the_way": 1, "film's_change": {"furthest_move": "O by 1.68 Å", "move_over_0.5_Å": "1 O", "bonds_broken": "1 In–O and 1 Zn–O", "bonds_made": "2 In–O"}, "saddle": {"its_unstable_mode_moves_most": "O", "bonds": ["O–O at 1.880 Å", "O–O at 2.060 Å"], "its_anions": [{"atom": "O", "its_metals_(and_how_many_O_each_has)": "Ga at 1.83 Å (4 O), In at 2.13 Å (5 O), In at 2.57 Å (6 O)", "Bader_charge_e": -0.98}, {"atom": "O", "its_metals_(and_how_many_O_each_has)": "Ga at 2.14 Å (6 O), In at 2.19 Å (6 O), Zn at 2.20 Å (6 O)", "Bader_charge_e": -1.09}, {"atom": "O", "its_metals_(and_how_many_O_each_has)": "Zn at 2.04 Å (6 O), In at 2.10 Å (6 O)", "Bader_charge_e": -0.71}], "moving_O's_metals": "Zn at 2.04 Å (6 O), In at 2.10 Å (6 O)", "atoms_within_3.5_Å_of_the_moving_O_xyz": "O 0.00 0.00 0.00; O -0.42 1.58 0.93; Zn -0.19 -0.02 -2.03; O 0.64 -1.73 -0.92; In 1.32 -0.18 1.61; In -1.99 0.46 1.81; In -1.35 -2.45 -0.39; O -1.97 -0.94 -1.85; Ga -0.45 2.82 -0.42; O -0.38 2.07 -2.16; O -1.94 -1.70 1.59; O 3.04 -0.17 0.16; O -0.21 -0.21 3.08; O 1.75 0.28 -2.73; O 1.88 -2.21 1.51; O -3.27 1.04 0.21; Ga 2.61 -2.26 -0.26", "imaginary_wavenumber_cm⁻¹": 297}, "end": {"it_is": "a peroxide ion", "bonds": ["O–O at 1.475 Å"], "its_anions": [{"atom": "O", "its_metals_(and_how_many_O_each_has)": "Zn at 2.05 Å (5 O), In at 2.26 Å (6 O), In at 2.29 Å (6 O)", "Bader_charge_e": -0.71}, {"atom": "O", "its_metals_(and_how_many_O_each_has)": "Ga at 2.01 Å (6 O), In at 2.34 Å (6 O)", "Bader_charge_e": -0.73}]}, "end_over_the_start_eV": {"r²SCAN": -0.62, "HSE06": -0.68, "DD-PBE0": -0.69, "HISS": -0.75, "HSE06, relaxed": -0.67}, "barrier_eV": {"r²SCAN": 0.43, "HSE06": 0.79, "DD-PBE0": 0.83, "HISS": 1.07, "HSE06, relaxed": 0.79}, "barrier's_range_across_methods": {"eV": 0.64, "percent_of_their_mean": 82}, "zero-point_change_eV": -0.02, "rates": {"100 °C": {"prefactor_THz": 3.6, "log10_of_the_rate_per_second": {"r²SCAN": 6.8, "HSE06": 1.9, "DD-PBE0": 1.3, "HISS": -1.9, "HSE06, relaxed": 1.8}, "range_in_decades": 8.7}, "250 °C": {"prefactor_THz": 3.3, "log10_of_the_rate_per_second": {"r²SCAN": 8.4, "HSE06": 4.9, "DD-PBE0": 4.5, "HISS": 2.2, "HSE06, relaxed": 4.9}, "range_in_decades": 6.2}, "400 °C": {"prefactor_THz": 3.1, "log10_of_the_rate_per_second": {"r²SCAN": 9.3, "HSE06": 6.6, "DD-PBE0": 6.3, "HISS": 4.5, "HSE06, relaxed": 6.6}, "range_in_decades": 4.8}}}], "barriers_of_the_other_hops_that_were_found,_in_r²SCAN_at_the_lower_cutoff_eV": [0.98, 1.42, 1.7, 1.86, 1.95], "notes": ["r²SCAN's search also met a minimum 0.62 eV under the start, with the defect 3.1 Å away and 1 of the atoms moved by over 0.5 Å.", "In r²SCAN, HSE06, DD-PBE0, HISS and relaxed HSE06, another charge's lowest form lies under the top of every hop that was found, so it may sooner change its charge in a film that has free electrons. Doing so in place may take more."]}], "note_on_the_runs": "A run of rough relaxations has up to four, with the time of all and the steps of the longest.", "run_times": ["rough r²SCAN relaxations of a search, in our DFT code, 15 runs (172 atoms): 320 to 1,405 s each on 4 vCPUs (AMD EPYC, AMD EPYC 9755, Intel Xeon).", "rough r²SCAN bands, with their saddles and descents, in our DFT code, 26 runs (172 atoms): 300 to 6,240 s each on 4 vCPUs (AMD EPYC, Intel Xeon).", "r²SCAN saddle search and single point, in our DFT code, 3 runs (172 atoms): 422 to 744 s each on 8 vCPUs (Intel Xeon).", "single points in HSE06, DD-PBE0, HISS, with the search for lower states, in our DFT code, 5 runs (172 atoms): 41 to 63 s each on one H100.", "HSE06 saddle search and single point, in our DFT code (172 atoms): 36 s on one H100.", "r²SCAN relaxation and single point, in our DFT code, 3 runs (172 atoms): 174 to 475 s each on 8 vCPUs (AMD EPYC, Intel Xeon).", "HSE06 relaxation and single point, in our DFT code, 3 runs (172 atoms): 26 to 29 s each on one H100.", "the whole cell's rough r²SCAN force constants, by finite differences, in our DFT code, 6 runs (172 atoms): 194 to 230 s each on one H100.", "HSE06 saddle search and single point, in our DFT code, 2 runs (172 atoms): 1,246 to 2,169 s each on 16 vCPUs (AMD EPYC, Intel Xeon).", "single points in HSE06, DD-PBE0, HISS, with the search for lower states, in our DFT code (172 atoms): 1,010 s on 16 vCPUs (AMD EPYC).", "single points in r²SCAN, HSE06, DD-PBE0, HISS, with the search for lower states, in our DFT code, 2 runs (172 atoms): 41 to 42 s each on one H100."]}